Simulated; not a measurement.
{"material": "Cmcm ZrSi₂(021) on P2₁/c Pb₂O₃(10-1)", "family": "metals on semiconductors and insulators", "design": {"substrate": "Pb2O3", "film": "ZrSi2", "fit": 1}, "method": "One abrupt interface between two stoichiometric slabs in vacuum, at 0 K, with the film strained to the substrate. Indices are on the axes of each space group's standard setting. Each crystal was relaxed beforehand in r²SCAN+rVV10 in VASP. The learned potential PET-MAD ranked its faces and endings, and with D3 chose the arrangement, and but for magnetic metals and some other magnets set the film's thinning and inner displacements and each slab's far face, which DFT holds as they are. r²SCAN+rVV10 in our DFT code (PAW, 480 eV, dipole correction) relaxed up to 6 Å on each side of the interface, and the same atoms of each slab alone, for up to three pairs of endings. The values are those of the pair with the highest work of separation less the cost of its two cuts, which is the potential's less what the bare slabs gain in DFT. Band edges are those of the unstrained bulk crystals in HSE06, plus any spin–orbit shift from r²SCAN in VASP, lined up by the atoms' potentials in each slab's middle, and followed to the interface along any field there.", "check_against_measurements": {"summary": "The barriers were compared with published measurements on 249 pairs, whatever face was measured and with a pair's two barriers related by its measured gap, and were 0.45 eV off for electrons and 0.53 for holes (root mean square), with the largest misses on wide gaps. Their differences between two substrates under one metal beat predicting none, though for electrons only narrowly without the gaps of over 5 eV, but those between two metals on one substrate didn't: they were 0.44 eV off against 0.38, though 70% of those measured at 0.2 eV or more had the right sign. The works were compared with those of 62 pairs, mostly from liquid drops on ceramics or glass and then raised by 28% (the median by which the solid metals' calculated surface energies exceed their liquids' measured surface tensions), and were 0.76 J/m² too high on average, most of all on nitrides, SiC and diamond, and their differences were worse than predicting none (1.04 against 0.54 J/m²). The dipole is unchecked. Where two metals' barriers were calculated to differ by 0.65 eV or more, the measured difference was typically a third of that, so a ranking of metals is the calculation's, and may not hold in real contacts. The 25 electron barriers that were calculated at 0.6 eV or less, with 1.5 eV or more for holes, were 0.5 eV too low on average. About a fifth of the library was added after this comparison: most of its magnets, ordered alloys and semimetals, every crystal of over 24 atoms, and those with Pr, Nd or a noble gas. Eleven electron barriers with those metals, seven of them Cr's, were then 0.77 eV off, or 0.43 without Cr on BN, which was 2.2 eV too low. Three more were stopped unfinished.", "properties": {"electron barrier": {"bar": "missed, with an error in a change of substrate of 0.63 eV, against a bar of 0.40 and 1.31 for predicting no change", "least_change_taken_as_resolved": "0.65 eV"}, "hole barrier": {"bar": "missed, with an error in a change of substrate of 0.80 eV, against a bar of 0.40 and 1.71 for predicting no change", "least_change_taken_as_resolved": "0.8 eV"}}, "failed": {"a barrier's change between two metals on one substrate": "an error of 0.44 eV, against a bar of 0.40 and 0.38 for predicting no change", "work of separation": "an error in a change of 1.04 J/m², against a bar of 0.45 and 0.54 for predicting no change"}}, "known_limit": "Against measurements of liquid metals on crystals with a gap, this method's works of separation did worse than predicting no change. They are those of ideal, clean faces, and can be many times the measured ones, above all on diamond, SiC and nitrides.", "warnings": ["Nothing tests how far the two crystals would react in time, or whether this interface could be grown. Other faces, endings or oxygen contents can give very different values."], "caution": "Some of these results are doubtful; see the notes after them.", "substrate": {"formula": "Pb2O3", "space_group": "P2_1/c", "lattice_lengths_A": [7.562, 5.659, 7.824], "face": "(10-1)", "cells_in_the_ending": 1, "outer_planes_before_relaxing": "O, O₂ at 0.5 Å, Pb₂ at 1.1 Å, Pb₂ at 1.5 Å", "on_the_relaxed_bare_face": "each element's outermost atom lies at a depth of 0.0 Å for O and 0.9 Å for Pb", "hse06_gap_eV": 1.99, "r2scan_rvv10_gap_without_spin_orbit_coupling_eV": 1.41, "spin_orbit_coupling_included": true, "bare_ionisation_energy_eV": 6.6, "bare_electron_affinity_eV": 4.61}, "film": {"formula": "ZrSi2", "space_group": "Cmcm", "lattice_lengths_A": [3.682, 14.811, 3.664], "face": "(021)", "cells_in_the_ending": 1, "outer_planes_before_relaxing": "Si, Si at 0.3 Å, Zr₂ at 1.2 Å, Si at 2.0 Å", "on_the_relaxed_bare_face": "each element's outermost atom lies at a depth of 0.0 Å for Si and 1.1 Å for Zr", "note": "The lattice lengths are the unstrained crystal's, and the bare levels the strained film's.", "bare_work_function_eV": 4.91}, "fit": "3 cells of ZrSi₂(021) on 2 of Pb₂O₃(10-1), with [3-12] along [111], in 96.1 Å² and 212 atoms; the film is strained by +2.8% and +2.5% in the plane and −1.0% along its normal", "values": {"electron_barrier_eV": 0.05, "hole_barrier_eV": 1.94, "work_of_separation_J_per_m2": 3.52, "shortest_distance_across_A": 1.6, "interface_dipole_eV": 0.25}, "standard_errors": {"electron_barrier_eV": 0.2, "hole_barrier_eV": 0.2, "interface_dipole_eV": 0.2}, "definitions": {"electron_barrier_eV": "The substrate's conduction edge less the Fermi level.", "hole_barrier_eV": "The Fermi level less the substrate's valence edge.", "work_of_separation_J_per_m2": "The energy to part the interface into two relaxed slabs, with the film still strained.", "shortest_distance_across_A": "The shortest distance between an atom of the substrate and one of the film.", "interface_dipole_eV": "How far joining raises the film's levels against the substrate's, from where a common vacuum level puts them.", "standard_errors": "Rough allowances for tied endings, a field in a slab, charge in r²SCAN's bands or a semimetal's gap on the k-mesh. They aren't statistical, and leave out the method's own error."}, "search": ["the learned potential PET-MAD, with D3's dispersion, relaxed 32 placings, and has a work of separation of 3.69 J/m² for this one", "Pb₂O₃ ends, before relaxing and in one cell of its face, in O, O₂ at 0.5 Å, Pb₂ at 1.1 Å, Pb₂ at 1.5 Å", "ZrSi₂ ends, before relaxing and in one cell of its face, in Si, Si at 0.3 Å, Zr₂ at 1.2 Å, Si at 2.0 Å"], "other_endings": [], "bonding": "shortest distance across 1.60 Å (Si–O, the film's atom first); contacts within 1.17 times their covalent radii and 0.7 Å of both atoms' shortest: Si–O 6.2 per nm² at 1.60–1.70 Å, Zr–O 7.3 per nm² at 2.17–2.39 Å, Si–Pb 1.0 per nm² at 2.96 Å", "structure": {"cell_A": [[5.659, 8.49, 0.0], [-5.659, 8.49, 0.0], [0.0, 0.0, 50.4]], "symbols": "O O O Pb Pb Pb Pb O O O O O O Pb Pb Pb Pb O O O O O O Pb Pb Pb Pb O O O O O O Pb Pb Pb Pb O O O O O O Pb Pb Pb Pb O O O O O O Pb Pb Pb Pb O O O O O O Pb Pb Pb Pb O O O O O O Pb Pb Pb Pb O O O O O O Pb Pb Pb Pb O O O O O O Pb Pb Pb Pb O O O O O O Pb Pb Pb Pb O O O O O O Pb Pb Pb Pb O O O O O O Pb Pb Pb Pb O O O O O O Pb Pb Pb Pb O O O Si Si Zr Zr Si Si Si Si Zr Zr Si Si Si Si Zr Zr Si Si Si Si Zr Zr Si Si Si Si Zr Zr Si Si Si Si Zr Zr Si Si Si Si Zr Zr Si Si Si Si Zr Zr Si Si Si Si Zr Zr Si Si Si Si Zr Zr Si Si Si Si Zr Zr Si Si Si Si Zr Zr Si Si", "substrate_atoms": 140, "positions_from_the_learned_potential_A": [[2.23, 5.74, 7.61], [-0.67, 12.52, 7.83], [-3.62, 10.78, 8.15], [-1.53, 10.36, 8.55], [-1.59, 14.28, 8.62], [1.28, 4.14, 8.73], [1.31, 7.99, 8.7], [3.53, 7.78, 9.23], [0.3, 6.04, 9.62], [3.04, 4.65, 10.12], [0.34, 3.17, 10.51], [-2.24, 10.25, 10.87], [-4.9, 8.59, 10.99], [4.25, 8.08, 11.58], [-1.43, 12.13, 11.68], [-4.21, 10.35, 11.94], [1.47, 5.86, 12.03], [-0.73, 13.92, 12.53], [2.31, 3.71, 12.72], [-0.38, 10.84, 13.14], [-3.21, 9.33, 13.69], [5.14, 7.97, 14.11], [2.11, 6.28, 14.35], [-1.36, 14.3, 14.81], [-1.39, 9.85, 14.84], [1.39, 8.08, 15.2], [1.36, 3.63, 15.22], [-2.11, 11.65, 15.68], [0.52, 1.46, 15.93], [-2.45, 8.6, 16.34], [0.38, 7.08, 16.89], [3.35, 5.73, 17.31], [0.72, 4.04, 17.56], [-1.47, 12.06, 18.02], [4.22, 7.61, 18.04], [1.44, 5.84, 18.4], [-4.19, 9.88, 18.43], [-0.72, 9.4, 18.88], [2.31, 7.71, 19.13], [-0.38, 14.85, 19.55], [2.45, 4.84, 20.1], [-0.52, 11.98, 20.52], [-3.55, 10.29, 20.77], [-1.36, 9.82, 21.22], [-1.39, 13.86, 21.25], [1.39, 3.6, 21.61], [1.36, 7.64, 21.64], [3.55, 7.16, 22.09], [0.52, 5.47, 22.34], [-2.45, 12.61, 22.76], [0.38, 2.6, 23.31], [-2.31, 9.74, 23.72], [0.71, 7.96, 24.09], [4.16, 7.64, 24.38], [-1.43, 11.63, 24.41], [-4.23, 9.82, 24.82], [1.52, 5.62, 24.54], [-0.69, 13.41, 25.37], [-3.29, 11.68, 25.67], [-0.41, 10.36, 25.86], [-3.44, 8.79, 26.56], [-0.75, 15.82, 27.07], [1.93, 5.86, 27.05], [-1.58, 13.83, 27.5], [-1.71, 9.77, 27.65], [1.31, 7.67, 28.26], [0.82, 3.79, 27.24], [2.37, 3.93, 30.04], [-0.04, 2.69, 30.5], [3.07, 9.76, 30.49], [-3.43, 5.74, 7.61], [-0.67, 4.03, 7.83], [2.04, 10.78, 8.15], [4.13, 10.36, 8.55], [-1.59, 5.79, 8.62], [1.28, 12.63, 8.73], [-4.35, 7.99, 8.7], [-2.13, 7.78, 9.23], [0.3, 14.53, 9.62], [-2.62, 4.65, 10.12], [0.34, 11.66, 10.51], [3.41, 10.25, 10.87], [0.76, 8.59, 10.99], [-1.41, 8.08, 11.58], [-1.43, 3.64, 11.68], [1.45, 10.35, 11.94], [1.47, 14.35, 12.03], [-0.73, 5.43, 12.53], [2.31, 12.2, 12.72], [-0.38, 2.35, 13.14], [2.45, 9.33, 13.69], [-0.52, 7.97, 14.11], [-3.55, 6.28, 14.35], [-1.36, 5.81, 14.81], [4.27, 9.85, 14.84], [-4.27, 8.08, 15.2], [1.36, 12.12, 15.22], [3.55, 11.65, 15.68], [0.52, 9.95, 15.93], [3.21, 8.6, 16.34], [0.38, 15.57, 16.89], [-2.31, 5.73, 17.31], [0.72, 12.53, 17.56], [-1.47, 3.57, 18.02], [-1.44, 7.61, 18.04], [1.44, 14.33, 18.4], [1.47, 9.88, 18.43], [4.94, 9.4, 18.88], [-3.35, 7.71, 19.13], [-0.38, 6.36, 19.55], [-3.21, 4.84, 20.1], [-0.52, 3.49, 20.52], [2.11, 10.29, 20.77], [4.3, 9.82, 21.22], [-1.39, 5.36, 21.25], [1.39, 12.09, 21.61], [-4.3, 7.64, 21.64], [-2.11, 7.16, 22.09], [0.52, 13.96, 22.34], [-2.45, 4.12, 22.76], [0.38, 11.09, 23.31], [3.35, 9.74, 23.72], [-4.96, 7.99, 24.0], [-1.52, 7.65, 24.4], [-1.41, 3.18, 24.43], [1.44, 9.85, 24.82], [1.41, 14.05, 24.64], [-0.4, 4.77, 25.5], [2.32, 11.8, 25.52], [-0.41, 1.9, 25.93], [2.2, 9.17, 26.78], [-0.78, 7.74, 27.55], [-3.59, 5.67, 27.35], [-1.57, 5.73, 28.35], [4.21, 9.46, 27.73], [-4.46, 7.55, 28.2], [1.27, 12.01, 27.5], [3.15, 11.77, 28.81], [-0.27, 9.6, 30.4], [-3.42, 9.72, 30.05], [-0.43, 16.12, 42.79], [-0.43, 12.15, 42.32], [3.34, 9.44, 41.72], [3.33, 5.78, 41.57], [-2.32, 11.45, 40.9], [-0.44, 16.31, 40.49], [-0.44, 14.08, 39.57], [3.33, 10.56, 39.14], [3.33, 7.78, 38.5], [-2.33, 12.53, 38.24], [-0.44, 1.27, 37.58], [-0.44, 14.71, 37.23], [-0.44, 12.47, 36.29], [3.33, 8.93, 35.94], [3.33, 6.14, 35.28], [-0.42, 2.42, 34.98], [5.21, 8.15, 34.35], [-0.45, 13.12, 33.98], [3.27, 10.95, 33.06], [3.31, 7.23, 32.67], [-2.29, 12.98, 31.87], [4.99, 9.33, 31.77], [-0.49, 15.12, 31.13], [-0.24, 11.3, 30.67], [-2.32, 7.63, 42.79], [-2.32, 3.66, 42.32], [-4.21, 9.44, 41.72], [1.45, 14.27, 41.57], [1.45, 11.45, 40.9], [-2.32, 7.82, 40.49], [-2.32, 5.59, 39.57], [-4.21, 10.56, 39.14], [-4.21, 7.78, 38.5], [1.45, 12.53, 38.24], [-2.33, 9.76, 37.58], [-2.32, 6.22, 37.23], [-2.32, 3.98, 36.29], [-4.21, 8.93, 35.94], [1.44, 14.66, 35.26], [-2.33, 10.9, 35.0], [-2.33, 8.13, 34.37], [-2.33, 4.64, 33.99], [1.55, 2.35, 32.95], [-4.24, 7.3, 32.58], [1.45, 12.99, 32.07], [-2.16, 9.22, 31.73], [-2.32, 6.47, 31.18], [2.84, 11.42, 30.35], [1.45, 7.63, 42.79], [1.45, 3.66, 42.32], [-0.44, 9.44, 41.72], [-0.44, 5.78, 41.57], [-0.44, 2.96, 40.9], [1.45, 7.82, 40.49], [1.45, 5.59, 39.57], [-0.44, 10.56, 39.14], [-0.44, 7.78, 38.5], [-0.44, 4.04, 38.24], [1.45, 9.76, 37.58], [1.45, 6.22, 37.23], [1.45, 3.98, 36.29], [-0.44, 8.93, 35.94], [-0.43, 6.13, 35.29], [1.44, 10.91, 35.04], [1.45, 8.12, 34.43], [1.47, 4.58, 33.91], [-0.43, 10.93, 33.04], [-0.51, 7.18, 32.71], [-0.52, 4.41, 32.05], [1.4, 9.21, 31.86], [1.34, 6.5, 31.33], [1.6, 2.62, 30.53]], "relaxed_positions_A": [[2.23, 5.74, 7.61], [-0.67, 12.52, 7.83], [-3.62, 10.78, 8.15], [-1.53, 10.36, 8.55], [-1.59, 14.28, 8.62], [1.28, 4.14, 8.73], [1.31, 7.99, 8.7], [3.53, 7.78, 9.23], [0.3, 6.04, 9.62], [3.04, 4.65, 10.12], [0.34, 3.17, 10.51], [-2.24, 10.25, 10.87], [-4.9, 8.59, 10.99], [4.25, 8.08, 11.58], [-1.43, 12.13, 11.68], [-4.21, 10.35, 11.94], [1.47, 5.86, 12.03], [-0.73, 13.92, 12.53], [2.31, 3.71, 12.72], [-0.38, 10.84, 13.14], [-3.21, 9.33, 13.69], [5.14, 7.97, 14.11], [2.11, 6.28, 14.35], [-1.36, 14.3, 14.81], [-1.39, 9.85, 14.84], [1.39, 8.08, 15.2], [1.36, 3.63, 15.22], [-2.11, 11.65, 15.68], [0.52, 1.46, 15.93], [-2.45, 8.6, 16.34], [0.38, 7.08, 16.89], [3.35, 5.73, 17.31], [0.72, 4.04, 17.56], [-1.47, 12.06, 18.02], [4.22, 7.61, 18.04], [1.44, 5.84, 18.4], [-4.19, 9.88, 18.43], [-0.72, 9.4, 18.88], [2.31, 7.71, 19.13], [-0.38, 14.85, 19.55], [2.45, 4.84, 20.1], [-0.52, 11.98, 20.52], [-3.55, 10.29, 20.77], [-1.36, 9.82, 21.22], [-1.39, 13.86, 21.25], [1.39, 3.6, 21.61], [1.36, 7.64, 21.64], [3.55, 7.16, 22.09], [0.52, 5.47, 22.34], [-2.45, 12.61, 22.76], [0.38, 2.6, 23.31], [-2.31, 9.74, 23.72], [0.72, 7.96, 24.04], [4.18, 7.66, 24.42], [-1.42, 11.64, 24.44], [-4.23, 9.83, 24.82], [1.55, 5.64, 24.59], [-0.65, 13.39, 25.43], [-3.29, 11.69, 25.65], [-0.43, 10.27, 25.83], [-3.4, 8.77, 26.51], [-0.72, 15.85, 27.04], [1.95, 5.87, 27.05], [-1.56, 13.88, 27.57], [-1.72, 9.77, 27.66], [1.31, 7.72, 28.24], [0.83, 3.83, 27.28], [2.37, 3.89, 29.99], [-0.06, 2.65, 30.48], [3.05, 9.69, 30.44], [-3.43, 5.74, 7.61], [-0.67, 4.03, 7.83], [2.04, 10.78, 8.15], [4.13, 10.36, 8.55], [-1.59, 5.79, 8.62], [1.28, 12.63, 8.73], [-4.35, 7.99, 8.7], [-2.13, 7.78, 9.23], [0.3, 14.53, 9.62], [-2.62, 4.65, 10.12], [0.34, 11.66, 10.51], [3.41, 10.25, 10.87], [0.76, 8.59, 10.99], [-1.41, 8.08, 11.58], [-1.43, 3.64, 11.68], [1.45, 10.35, 11.94], [1.47, 14.35, 12.03], [-0.73, 5.43, 12.53], [2.31, 12.2, 12.72], [-0.38, 2.35, 13.14], [2.45, 9.33, 13.69], [-0.52, 7.97, 14.11], [-3.55, 6.28, 14.35], [-1.36, 5.81, 14.81], [4.27, 9.85, 14.84], [-4.27, 8.08, 15.2], [1.36, 12.12, 15.22], [3.55, 11.65, 15.68], [0.52, 9.95, 15.93], [3.21, 8.6, 16.34], [0.38, 15.57, 16.89], [-2.31, 5.73, 17.31], [0.72, 12.53, 17.56], [-1.47, 3.57, 18.02], [-1.44, 7.61, 18.04], [1.44, 14.33, 18.4], [1.47, 9.88, 18.43], [4.94, 9.4, 18.88], [-3.35, 7.71, 19.13], [-0.38, 6.36, 19.55], [-3.21, 4.84, 20.1], [-0.52, 3.49, 20.52], [2.11, 10.29, 20.77], [4.3, 9.82, 21.22], [-1.39, 5.36, 21.25], [1.39, 12.09, 21.61], [-4.3, 7.64, 21.64], [-2.11, 7.16, 22.09], [0.52, 13.96, 22.34], [-2.45, 4.12, 22.76], [0.38, 11.09, 23.31], [3.35, 9.74, 23.72], [-4.98, 8.02, 23.96], [-1.5, 7.69, 24.48], [-1.4, 3.2, 24.45], [1.45, 9.85, 24.8], [1.45, 14.07, 24.76], [-0.36, 4.79, 25.51], [2.3, 11.83, 25.51], [-0.4, 1.89, 25.93], [2.28, 9.17, 26.68], [-0.78, 7.75, 27.52], [-3.63, 5.64, 27.33], [-1.57, 5.74, 28.38], [4.23, 9.46, 27.74], [-4.43, 7.55, 28.22], [1.27, 11.99, 27.53], [3.14, 11.76, 28.84], [-0.27, 9.58, 30.34], [-3.45, 9.69, 30.01], [-0.46, 16.08, 42.79], [-0.46, 12.11, 42.31], [3.31, 9.4, 41.72], [3.3, 5.74, 41.56], [-2.35, 11.41, 40.89], [-0.47, 16.27, 40.48], [-0.47, 14.04, 39.57], [3.3, 10.52, 39.14], [3.3, 7.74, 38.49], [-2.35, 12.49, 38.24], [-0.47, 1.23, 37.58], [-0.47, 14.67, 37.23], [-0.47, 12.43, 36.28], [3.3, 8.89, 35.93], [3.3, 6.1, 35.26], [-0.46, 2.39, 34.97], [5.17, 8.1, 34.32], [-0.47, 13.05, 33.97], [3.23, 10.9, 33.03], [3.28, 7.17, 32.61], [-2.33, 12.92, 31.86], [4.95, 9.28, 31.74], [-0.55, 15.06, 31.08], [-0.27, 11.26, 30.66], [-2.35, 7.59, 42.79], [-2.35, 3.62, 42.31], [-4.24, 9.4, 41.72], [1.42, 14.23, 41.56], [1.42, 11.41, 40.89], [-2.35, 7.78, 40.48], [-2.35, 5.55, 39.57], [-4.24, 10.52, 39.14], [-4.24, 7.74, 38.49], [1.42, 12.49, 38.24], [-2.35, 9.72, 37.58], [-2.35, 6.18, 37.23], [-2.35, 3.94, 36.28], [-4.24, 8.89, 35.93], [1.41, 14.62, 35.25], [-2.35, 10.87, 34.99], [-2.35, 8.09, 34.34], [-2.36, 4.58, 33.98], [1.5, 2.3, 32.96], [-4.3, 7.27, 32.53], [1.41, 12.92, 32.04], [-2.2, 9.18, 31.7], [-2.34, 6.43, 31.15], [2.8, 11.33, 30.36], [1.42, 7.59, 42.79], [1.42, 3.62, 42.31], [-0.47, 9.4, 41.72], [-0.47, 5.74, 41.56], [-0.47, 2.92, 40.89], [1.42, 7.78, 40.48], [1.42, 5.55, 39.57], [-0.47, 10.52, 39.14], [-0.47, 7.74, 38.49], [-0.47, 4.0, 38.24], [1.42, 9.72, 37.58], [1.42, 6.18, 37.23], [1.42, 3.94, 36.28], [-0.47, 8.89, 35.93], [-0.47, 6.08, 35.29], [1.41, 10.88, 35.03], [1.4, 8.06, 34.39], [1.45, 4.53, 33.91], [-0.44, 10.87, 33.04], [-0.52, 7.18, 32.71], [-0.52, 4.38, 32.04], [1.36, 9.15, 31.84], [1.27, 6.42, 31.27], [1.58, 2.59, 30.52]], "largest_force_eV_per_A": 0.026}, "notes_on_the_results": {"warnings": ["The Fermi level has reached r²SCAN's own conduction band, whose carriers hold it back, so the barriers are less sure. The edges are read just behind the relaxed atoms.", "The joined cell has rearranged, moving an atom of O in Pb₂O₃ by 2.5 Å, and another search could end elsewhere.", "The crystals have begun to react or mix, and the values include that. These atoms have lost at least half of their shortest bonds to their own crystal, and are bonded to the other: 5 O of Pb₂O₃ (from Pb to Si)."]}, "run_times": ["structure search with the learned potential PET-MAD and D3 (212 atoms): 638 s on 16 vCPUs (AMD EPYC).", "r²SCAN+rVV10 potentials and edges of a bulk crystal in our DFT code (20 atoms): 25 s on 16 vCPUs (Intel Xeon).", "HSE06 band edges of a bulk crystal in our DFT code (20 atoms): 13 s on 60 vCPUs (AMD EPYC).", "r²SCAN+rVV10 relaxation of a slab in our DFT code, 3 runs (72 to 212 atoms): 96 to 527 s each on 16 vCPUs (Intel Xeon).", "r²SCAN+rVV10 single point of a slab in our DFT code (212 atoms): 427 s on 60 vCPUs (AMD EPYC).", "r²SCAN+rVV10 single point of a slab in our DFT code, 2 runs (72 to 140 atoms): 47 to 222 s each on 16 vCPUs (AMD EPYC, Intel Xeon)."]}